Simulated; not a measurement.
{"material": "P4₂/mnm IrO₂(110) on P-4m2 InGaSb₂(001) [zincblende (100)]", "family": "metals on semiconductors and insulators", "design": {"substrate": "InGaSb2", "film": "IrO2", "fit": 1}, "method": "One abrupt interface between two stoichiometric slabs in vacuum, at 0 K, with the film strained to the substrate. Indices are on the axes of each space group's standard setting. Each crystal was relaxed beforehand in r²SCAN+rVV10 in VASP. The learned potential PET-MAD ranked its faces and endings, and with D3 chose the arrangement, and but for magnetic metals and some other magnets set the film's thinning and inner displacements and each slab's far face, which DFT holds as they are. r²SCAN+rVV10 in our DFT code (PAW, 480 eV, dipole correction) relaxed up to 6 Å on each side of the interface, and the same atoms of each slab alone, for up to three pairs of endings. The values are those of the pair with the highest work of separation less the cost of its two cuts, which is the potential's less what the bare slabs gain in DFT. Band edges are those of the unstrained bulk crystals in HSE06, plus any spin–orbit shift from r²SCAN in VASP, lined up by the atoms' potentials in each slab's middle, and followed to the interface along any field there.", "check_against_measurements": {"summary": "The barriers were compared with published measurements on 249 pairs, whatever face was measured and with a pair's two barriers related by its measured gap, and were 0.45 eV off for electrons and 0.53 for holes (root mean square), with the largest misses on wide gaps. Their differences between two substrates under one metal beat predicting none, though for electrons only narrowly without the gaps of over 5 eV, but those between two metals on one substrate didn't: they were 0.44 eV off against 0.38, though 70% of those measured at 0.2 eV or more had the right sign. The works were compared with those of 62 pairs, mostly from liquid drops on ceramics or glass and then raised by 28% (the median by which the solid metals' calculated surface energies exceed their liquids' measured surface tensions), and were 0.76 J/m² too high on average, most of all on nitrides, SiC and diamond, and their differences were worse than predicting none (1.04 against 0.54 J/m²). The dipole is unchecked. Where two metals' barriers were calculated to differ by 0.65 eV or more, the measured difference was typically a third of that, so a ranking of metals is the calculation's, and may not hold in real contacts. The 25 electron barriers that were calculated at 0.6 eV or less, with 1.5 eV or more for holes, were 0.5 eV too low on average. About a fifth of the library was added after this comparison: most of its magnets, ordered alloys and semimetals, every crystal of over 24 atoms, and those with Pr, Nd or a noble gas. Eleven electron barriers with those metals, seven of them Cr's, were then 0.77 eV off, or 0.43 without Cr on BN, which was 2.2 eV too low. Three more were stopped unfinished.", "properties": {"electron barrier": {"bar": "missed, with an error in a change of substrate of 0.63 eV, against a bar of 0.40 and 1.31 for predicting no change", "least_change_taken_as_resolved": "0.65 eV"}, "hole barrier": {"bar": "missed, with an error in a change of substrate of 0.80 eV, against a bar of 0.40 and 1.71 for predicting no change", "least_change_taken_as_resolved": "0.8 eV"}}, "failed": {"a barrier's change between two metals on one substrate": "an error of 0.44 eV, against a bar of 0.40 and 0.38 for predicting no change", "work of separation": "an error in a change of 1.04 J/m², against a bar of 0.45 and 0.54 for predicting no change"}}, "warnings": ["Under this face, InGaSb₂'s ordered cell has planes with unlike shares of In and Ga, where a random alloy's are alike. So its bare levels and the values belong to this ordering and ending, and needn't be the alloy's.", "InGaSb₂ is a small ordered cell, which stands for a crystal whose mixed atoms are usually disordered. Its gap and band edges may differ from a random one's by a few tenths of an eV.", "Nothing tests how far the two crystals would react in time, or whether this interface could be grown. Other faces, endings or oxygen contents can give very different values."], "caution": "Some of these results are doubtful; see the notes after them.", "substrate": {"formula": "InGaSb2", "space_group": "P-4m2", "lattice_lengths_A": [4.445, 4.445, 6.388], "face": "(001)", "cells_in_the_ending": 2, "outer_planes_before_relaxing": "Ga, Sb₂ at 1.5 Å", "on_the_relaxed_bare_face": "each element's outermost atom lies at a depth of 0.0 Å for Sb, 0.0 Å for Ga and 1.8 Å for In", "hse06_gap_eV": 0.11, "r2scan_rvv10_gap_without_spin_orbit_coupling_eV": 0.06, "spin_orbit_coupling_included": true, "bare_ionisation_energy_eV": 4.37, "bare_electron_affinity_eV": 4.26}, "film": {"formula": "IrO2", "space_group": "P4_2/mnm", "lattice_lengths_A": [4.47, 4.47, 3.159], "face": "(110)", "cells_in_the_ending": 1, "outer_planes_before_relaxing": "O, Ir₂O₂ at 1.2 Å, O at 2.4 Å", "on_the_relaxed_bare_face": "each element's outermost atom lies at a depth of 0.0 Å for O and 1.2 Å for Ir", "note": "The lattice lengths are the unstrained crystal's, and the bare levels the strained film's.", "bare_work_function_eV": 6.03}, "fit": "2 cells of IrO₂(110) on 2 of InGaSb₂(001), with [1-10] along [110], in 39.5 Å² and 80 atoms; the film is strained by −0.5% and −0.6% in the plane and +0.4% along its normal", "values": {"electron_barrier_eV": 0.33, "hole_barrier_eV": -0.22, "work_of_separation_J_per_m2": 1.95, "shortest_distance_across_A": 1.88, "interface_dipole_eV": 1.44}, "standard_errors": {"electron_barrier_eV": 0.22, "hole_barrier_eV": 0.22, "interface_dipole_eV": 0.22}, "definitions": {"electron_barrier_eV": "The substrate's conduction edge less the Fermi level.", "hole_barrier_eV": "The Fermi level less the substrate's valence edge.", "work_of_separation_J_per_m2": "The energy to part the interface into two relaxed slabs, with the film still strained.", "shortest_distance_across_A": "The shortest distance between an atom of the substrate and one of the film.", "interface_dipole_eV": "How far joining raises the film's levels against the substrate's, from where a common vacuum level puts them.", "standard_errors": "Rough allowances for tied endings, a field in a slab, charge in r²SCAN's bands or a semimetal's gap on the k-mesh. They aren't statistical, and leave out the method's own error."}, "search": ["the learned potential PET-MAD, with D3's dispersion, relaxed 32 placings of 2 pairs of endings, and has a work of separation of 1.85 J/m² for this one", "InGaSb₂(001) is made neutral by a partly filled outer plane, and ends, before relaxing and in 2 cells of its face, in Ga, Sb₂ at 1.5 Å", "IrO₂ ends, before relaxing and in one cell of its face, in O, Ir₂O₂ at 1.2 Å, O at 2.4 Å", "InGaSb₂'s indices are on its ordered cell's axes, and its (001) is the (100) face of its parent zincblende"], "other_endings": ["in the same DFT with InGaSb₂ ending in In, Sb₂ at 1.7 Å, which ranks 0.35 J/m² behind: electron barrier −0.22 eV, hole barrier 0.33 eV, dipole +2.25 eV and work of separation 1.65 J/m², with a bare ionisation energy of 4.11 eV for InGaSb₂ and O–Sb nearest across (its joined cell's furthest atom, of In, moved 1.45 Å; less sure, for charge in r²SCAN's own bands, a negative barrier, a rearranged joined cell and a rearranged bare slab)"], "bonding": "shortest distance across 1.88 Å (O–Ga, the film's atom first); contacts within 1.17 times their covalent radii and 0.7 Å of both atoms' shortest: O–Ga 2.5 per nm² at 1.88 Å, O–In 2.5 per nm² at 2.21 Å, Ir–Sb 5.1 per nm² at 2.60–2.61 Å", "structure": {"cell_A": [[4.445, 4.445, 0.0], [-4.445, 4.445, 0.0], [0.0, 0.0, 50.4]], "symbols": "Ga Sb Sb In In Sb Sb Ga Ga Sb Sb In In Sb Sb Ga Ga Sb Sb In In Sb Sb Ga Ga Sb Sb In In Sb Sb Ga O Ir Ir O O O O Ir Ir O O O O Ir Ir O O O O Ir Ir O O O O Ir Ir O O O O Ir Ir O O O O Ir Ir O O O O Ir Ir O O O", "substrate_atoms": 32, "positions_from_the_learned_potential_A": [[2.22, 2.22, 7.23], [2.22, 4.73, 7.24], [-2.22, 4.17, 7.24], [0.0, 0.0, 9.02], [-0.0, 4.45, 9.03], [-0.0, 6.67, 10.76], [0.01, 2.23, 10.76], [2.22, 2.22, 12.23], [-2.22, 2.22, 12.23], [2.22, 4.44, 13.71], [-2.22, 4.44, 13.71], [0.0, 0.0, 15.42], [0.0, 4.44, 15.42], [0.0, 6.67, 17.13], [0.0, 2.22, 17.13], [2.22, 2.22, 18.61], [-2.22, 2.22, 18.61], [2.22, 4.44, 20.1], [-2.22, 4.44, 20.1], [0.0, 0.0, 21.81], [0.0, 4.44, 21.81], [0.0, 6.67, 23.52], [0.0, 2.22, 23.52], [2.22, 2.22, 25.0], [-2.22, 2.22, 25.0], [2.7, 4.41, 26.39], [-2.32, 4.49, 26.58], [0.73, 1.01, 29.01], [0.28, 4.06, 27.67], [0.91, 5.85, 29.81], [3.27, 3.34, 29.78], [-1.37, 2.81, 29.45], [1.25, 5.79, 43.17], [-0.96, 3.58, 41.93], [2.37, 4.69, 42.02], [-0.7, 1.62, 42.06], [1.0, 3.32, 42.04], [1.26, 5.8, 40.76], [-1.03, 3.51, 40.01], [1.23, 5.76, 38.81], [0.11, 2.43, 38.81], [1.48, 3.8, 38.84], [3.19, 5.5, 38.8], [-1.0, 3.54, 37.58], [1.22, 5.76, 36.85], [-1.0, 3.54, 35.62], [2.34, 4.65, 35.62], [-0.74, 1.57, 35.63], [0.97, 3.28, 35.61], [1.24, 5.77, 34.41], [-1.03, 3.51, 33.65], [1.18, 5.74, 32.37], [0.1, 2.4, 32.41], [1.45, 3.78, 32.42], [3.16, 5.49, 32.32], [-1.0, 3.55, 31.12], [3.47, 3.57, 43.17], [1.26, 1.36, 41.93], [0.15, 6.91, 42.02], [-2.92, 3.85, 42.06], [-1.23, 5.54, 42.04], [3.48, 3.58, 40.76], [1.19, 1.29, 40.01], [3.45, 3.54, 38.81], [-2.11, 4.65, 38.81], [-0.74, 6.02, 38.84], [0.97, 7.73, 38.8], [1.22, 1.32, 37.58], [3.44, 3.54, 36.85], [1.22, 1.32, 35.62], [0.11, 6.87, 35.62], [-2.96, 3.8, 35.63], [-1.26, 5.5, 35.61], [3.46, 3.55, 34.43], [1.19, 1.29, 33.66], [3.41, 3.52, 32.35], [-2.14, 4.63, 32.42], [-0.78, 6.0, 32.45], [0.93, 7.71, 32.36], [1.25, 1.31, 31.14]], "relaxed_positions_A": [[2.22, 2.22, 7.23], [2.22, 4.73, 7.24], [-2.22, 4.17, 7.24], [0.0, 0.0, 9.02], [0.0, 4.45, 9.03], [-0.0, 6.67, 10.76], [0.01, 2.23, 10.76], [2.22, 2.22, 12.23], [-2.22, 2.22, 12.23], [2.22, 4.44, 13.71], [-2.22, 4.44, 13.71], [0.0, 0.0, 15.42], [0.0, 4.44, 15.42], [0.0, 6.67, 17.13], [0.0, 2.22, 17.13], [2.22, 2.22, 18.61], [-2.22, 2.22, 18.61], [2.22, 4.44, 20.1], [-2.22, 4.44, 20.1], [0.0, 0.0, 21.81], [0.0, 4.44, 21.81], [0.0, 6.67, 23.52], [0.0, 2.22, 23.52], [2.22, 2.22, 25.0], [-2.22, 2.22, 25.0], [2.72, 4.43, 26.38], [-2.31, 4.5, 26.61], [0.73, 0.98, 29.06], [0.29, 4.1, 27.65], [0.92, 5.87, 29.81], [3.24, 3.35, 29.78], [-1.31, 2.78, 29.48], [1.24, 5.79, 43.18], [-0.98, 3.58, 41.94], [2.36, 4.69, 42.02], [-0.71, 1.62, 42.07], [0.98, 3.31, 42.05], [1.24, 5.79, 40.76], [-1.04, 3.5, 40.02], [1.21, 5.76, 38.82], [0.1, 2.42, 38.82], [1.47, 3.79, 38.84], [3.17, 5.5, 38.8], [-1.01, 3.53, 37.59], [1.21, 5.75, 36.85], [-1.02, 3.53, 35.62], [2.32, 4.64, 35.64], [-0.76, 1.56, 35.64], [0.95, 3.27, 35.63], [1.22, 5.76, 34.44], [-1.04, 3.5, 33.67], [1.16, 5.74, 32.4], [0.08, 2.4, 32.44], [1.43, 3.77, 32.43], [3.14, 5.49, 32.37], [-1.01, 3.56, 31.16], [3.46, 3.56, 43.18], [1.25, 1.35, 41.94], [0.14, 6.91, 42.02], [-2.93, 3.84, 42.07], [-1.24, 5.53, 42.05], [3.46, 3.57, 40.76], [1.18, 1.28, 40.02], [3.43, 3.54, 38.82], [-2.12, 4.64, 38.82], [-0.76, 6.01, 38.84], [0.95, 7.72, 38.8], [1.21, 1.31, 37.59], [3.43, 3.53, 36.85], [1.2, 1.31, 35.63], [0.1, 6.86, 35.64], [-2.98, 3.79, 35.64], [-1.27, 5.49, 35.63], [3.44, 3.54, 34.45], [1.18, 1.29, 33.67], [3.39, 3.52, 32.38], [-2.16, 4.63, 32.45], [-0.8, 6.0, 32.48], [0.92, 7.71, 32.41], [1.23, 1.3, 31.19]], "largest_force_eV_per_A": 0.018}, "notes_on_the_results": {"known_limit": "Against measurements of liquid metals on crystals with a gap, this method's works of separation did worse than predicting no change. They are those of ideal, clean faces, and can be many times the measured ones, above all on diamond, SiC and nitrides. ", "warnings": ["InGaSb₂'s bare levels, and so the dipole, are those of its partly filled plane, and may be far from a real surface's. So may the line-up, where the crystals hardly bond.", "r²SCAN inverts InGaSb₂'s bands, at least with spin–orbit coupling, so its shifts are those of its p and s levels at Γ, which were told apart once beforehand. Its edges are less sure for that.", "The Fermi level has reached r²SCAN's own valence band, whose carriers hold it back, so the barriers are less sure. The edges are read just behind the relaxed atoms.", "A negative barrier's size isn't reliable, since the edges were corrected after the charge had settled, and the k-mesh misses the band's extremum. It means that there is little or no barrier, and that the other is about the gap.", "The joined cell has rearranged, moving an atom of Sb in InGaSb₂ by 3.4 Å, and another search could end elsewhere.", "The crystals have begun to react or mix, and the values include that. These atoms have lost at least half of their shortest bonds to their own crystal, and are bonded to the other: 1 Sb of InGaSb₂ (from In to Ir) and 1 Ga of InGaSb₂ (from Sb to O).", "Alone, the slab of InGaSb₂ has rearranged, moving an atom of Ga by 1.4 Å. Its bare levels are that slab's, and the work is measured against it."]}, "run_times": ["structure search with the learned potential PET-MAD and D3 (80 atoms): 267 s on 16 vCPUs (AMD EPYC).", "r²SCAN+rVV10 potentials and edges of a bulk crystal in our DFT code (4 atoms): 4 s on 16 vCPUs (AMD EPYC).", "HSE06 band edges of a bulk crystal in our DFT code (4 atoms): 6 s on 16 vCPUs (AMD EPYC).", "r²SCAN+rVV10 relaxation of a slab in our DFT code, 5 runs (32 to 80 atoms): 53 to 456 s each on 16 vCPUs (AMD EPYC, Intel Xeon).", "r²SCAN+rVV10 single point of a slab in our DFT code, 5 runs (32 to 80 atoms): 54 to 342 s each on 16 vCPUs (AMD EPYC, Intel Xeon)."]}